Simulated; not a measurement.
{"reaction": "Al(CH3CH(CH3)O)(CH3)2 + Si(OOH)(OSiH3)3 → Al(OOSi(OSiH3)3)(CH3)2 + CH3CH(CH3)OH", "site": "Si(OOH)(OSiH3)3 stands for a hydroperoxide. The surface is silica.", "what": "Exchange. It breaks Al–O and H–O, and makes Al–O and H–O.", "abbreviations": {"CH3CH(CH3)O": "isopropoxide"}, "about": "In area-selective deposition, unwanted growth often starts at a few sites or flaws of the surface that should stay bare. This is one first reaction at such a site, of a precursor, a fragment of one, an inhibitor, a co-reactant or a by-product. The second reactant is a small molecule that stands for one site of a surface, and its other groups only cap the bonds that would go on into the solid. It's free in the gas, so it lacks the solid's stiffness, crowding and neighbouring sites, and a cap that bends round and binds can set a value or a trend. Each molecule is taken as a monomer, though some dimerise, as many of Al's do. The entropies and rates are those of two free molecules, so they don't give a chance of sticking to a surface. The reaction was listed by rule, so the same pair may react faster in another way, and its molecules may never have been made. A complex may be held by a cap, and needn't be the lowest. Formulas show which atoms were joined at the start, and no multiple bonds.", "method": {"program": "PySCF 2.15.1, in Gaussian basis sets with density fitting. Elements beyond Kr have scalar-relativistic core potentials, and lighter ones no relativity.", "search": "The learned potential OrbMol-v2 searched each molecule's shapes, conformers and spins. It sought the path from random guesses with the bonds half made, and by drawing the free molecules together, and followed each saddle down on both sides. Isomers of one complex are taken to interconvert freely.", "structures": "The lowest few forms of each molecule and the lowest path's saddles were relaxed in ωB97X-D3(BJ), in def2-TZVP with def2-SVP on C and H. So were that path's intermediates, and the reactants' complex and the deepest one where the potential binds them by over 34 kJ/mol, in one whole spin. That functional also gave the harmonic vibrations (by finite differences), the dipoles, the Mayer bond orders and the Hirshfeld charges, whose free atoms are spherical, spin-restricted Hartree–Fock ones.", "energies": "Single points on those structures in def2-TZVPD, with no counterpoise correction. ωB97M-V is the main method, and each molecule has the spin that is lowest in it. Open shells are unrestricted, and so is a singlet saddle, pair's complex or molecule with a partly filled d shell, where ωB97X-D3(BJ) finds that lower. Those states were tested for stability only in that functional, from which the others start. The d⁰ molecules of Cr, Ru and Os were tested too, unless a doubt says otherwise, but are taken as open shells only where all four functionals prefer that by 8 kJ/mol or more, since exact exchange favours it. Other singlet molecules are restricted and untested. r²SCAN has no exact exchange, and usually puts barriers too low. Spin–orbit coupling is left out, but for the levels of free O, OH and halogen atoms, which are from separate first-order PBE0 runs in our DFT code.", "thermal_terms": "Ideal gases at 1 bar, of rigid rotors with unscaled harmonic vibrations, each in one conformer. The entropy of modes under about 100 cm⁻¹ is damped by Grimme's formula. All the methods share these terms.", "rates": "Transition-state theory from the free reactants over each saddle, with Eckart's tunnelling. That is in series with their meeting, as hard spheres 5 Å across, and with the products' parting, by detailed balance with such a meeting (or for a single product, with its falling apart at kT/h). They're forward rates, in the limit of high pressure, with any complex in a steady state. An error of 10 kJ/mol changes one eightfold at 300 °C. The shared entropies' error can be tenfold too, and isn't in the spread."}, "known_errors": ["Against measurements on small molecules, ωB97M-V missed three of our five marks. Its reaction enthalpies are off by 7 kJ/mol on average (8%) in 27 cases with no transition metal, which passed, and by 20 (24%) in 14 with one, which missed. Its 16 rates of abstraction are off threefold on average, which passed. Its 12 other rates are off twentyfold, and their changes between like cases by 106%, which missed. The worst are its only two of transition metals: Ti(NMe2)4 with NH3 is ten million times too slow, for no known reason, and Fe(CO)4 with H2, which changes spin, 20,000 times too fast. Its 20 activation energies are off by 7 kJ/mol (42%), which missed. In that order CCSD(T), which lacks that Ti case, is off by 6%, 16%, elevenfold, eightfold and 21%. Four more cases have no calculated rate. Nearly all the rates are of silanes and germanes, and none is of Mo, W, Ru, Rh or Ir, nor of an exchange between centres, a silylation, an addition to an oxo or a transfer of O.", "In 47 random cases with a rate, most of them small, a separate search from other random starts gave one over ten times higher in 1 (2%), by 300,000 times, and over ten times lower in 2.", "DFT refines only the potential's lowest saddle for a stage, unless that fails. ", "No site's model was checked against a measurement on a surface. So a small difference between two sites may be chance."], "molecules": {"Al(CH3CH(CH3)O)(CH3)2": {"spin": "singlet", "reacting_bonds": ["Al–O 1.70 Å, order 1.14"], "charges_e": ["Al +0.61"], "dipole_D": 0.99, "symmetry_number": 1}, "Si(OOH)(OSiH3)3": {"spin": "singlet", "reacting_bonds": ["H–O 0.97 Å, order 0.96"], "dipole_D": 1.13, "symmetry_number": 1}, "Al(OOSi(OSiH3)3)(CH3)2": {"spin": "singlet", "reacting_bonds": ["Al–O 1.83 Å, order 0.77"], "charges_e": ["Al +0.51"], "dipole_D": 3.21, "symmetry_number": 1}, "CH3CH(CH3)OH": {"spin": "singlet", "reacting_bonds": ["H–O 0.96 Å, order 0.98"], "dipole_D": 1.7, "symmetry_number": 1}}, "reaction_enthalpy_at_298_K_kJ_mol": {"ωB97M-V": -47.0, "PW6B95-D3(BJ)": -52.7, "PBE0-D3(BJ)": -46.8, "r²SCAN-D4": -47.3, "range": "5.9 kJ/mol, 12% of their mean size", "signs": "agree"}, "of_which_zero_point_kJ_mol": 2.2, "reaction_entropy_at_298_K_J_mol_K": -53.0, "ωB97M-V_reaction_free_energy_at_1_bar_kJ_mol": {"100 °C": -28.2, "200 °C": -24.6, "300 °C": -21.2, "400 °C": -18.1}, "paths": [{"whole_spin": "singlet", "tries": 100, "path": "The lowest found. A lower one may exist.", "stages": [{"no_barrier": "On the potential the free reactants can fall together into the products' complex with no barrier. ωB97X-D3(BJ) single points at 21 places on that approach, from +5 to -138 kJ/mol over those molecules in their lowest spins, show none over 4 kJ/mol, though one between two of them wouldn't show, and that functional and basis tend to bind more than ωB97M-V does."}], "lowest_complexes_found": [{"what": "the products' complex", "enthalpy_over_the_free_reactants_at_298_K_kJ_mol": {"ωB97M-V": -131.4, "PW6B95-D3(BJ)": -130.6, "PBE0-D3(BJ)": -126.8, "r²SCAN-D4": -132.2, "range": "5.4 kJ/mol, 4% of their mean size", "signs": "agree"}, "entropy_at_298_K_J_mol_K": -236.6, "parting": ["Al–O 1.96 Å, order 0.54", "H–O 2.46 Å, order 0.00"], "forming": ["Al–O 1.82 Å, order 0.76", "H–O 0.98 Å, order 0.89"], "charge_on_the_first_reactants_atoms_e": 0.15}, {"what": "the reactants' complex", "enthalpy_over_the_free_reactants_at_298_K_kJ_mol": {"ωB97M-V": -111.4, "PW6B95-D3(BJ)": -113.6, "PBE0-D3(BJ)": -109.5, "r²SCAN-D4": -113.3, "range": "4.1 kJ/mol, 4% of their mean size", "signs": "agree"}, "entropy_at_298_K_J_mol_K": -255.8, "parting": ["Al–O 1.78 Å, order 0.80", "H–O 1.02 Å, order 0.82"], "forming": ["Al–O 2.79 Å, order 0.05", "H–O 1.60 Å, order 0.14"], "other_bonds_between_the_two": ["Al–O 1.99 Å, order 0.46"], "charge_on_the_first_reactants_atoms_e": -0.08}]}], "rates": {"no_saddle": "The methods enter only by the reaction's free energy, so their agreement says nothing of the rate's error.", "°C": [100, 200, 300, 400], "log10_rate_constant_cm3_per_molecule_and_s": {"hard spheres": [-9.6, -9.5, -9.5, -9.5]}, "ωB97M-V_log10_chance_per_collision": [0.0, 0.0, 0.0, 0.0], "ωB97M-V_limited_at_300_°C_by": "the reactants' meeting, so this is only a ceiling, and the need to line up can make the real rate far lower"}, "doubts": ["Some of these results are doubtful; see the notes after them."], "notes_on_the_results": {"doubts": ["In the product the new group has bent back and binds the metal again (Al–O 1.97 Å, order 0.46), which lowers its enthalpy and entropy. A surface may not allow that, unless it's by a neighbouring group of the site itself."]}, "run_times": ["search over shapes, conformers and spins, with the learned potential OrbMol-v2, 3 runs (12 to 20 atoms): 19 to 123 s each on 4 vCPUs (AMD EPYC).", "ωB97X-D3(BJ) relaxations and vibrations, and single points in four functionals, in PySCF (20 atoms): 726 s on 8 vCPUs (AMD EPYC).", "ωB97X-D3(BJ) relaxations and vibrations, and single points in four functionals, in PySCF (19 atoms): 965 s on 16 vCPUs (AMD EPYC).", "search over shapes, conformers and spins, with the learned potential OrbMol-v2 (27 atoms): 147 s on 16 vCPUs (AMD EPYC).", "ωB97X-D3(BJ) relaxations and vibrations, and single points in four functionals, in PySCF (27 atoms): 2,987 s on 32 vCPUs (AMD EPYC).", "ωB97X-D3(BJ) relaxations and vibrations, and single points in four functionals, in PySCF (12 atoms): 201 s on 4 vCPUs (AMD EPYC).", "search for a reaction's path, with the learned potential OrbMol-v2 (39 atoms): 1,436 s on 16 vCPUs (AMD EPYC).", "ωB97X-D3(BJ) single points along a path, in PySCF (39 atoms): 1,614 s on 32 vCPUs (AMD EPYC).", "ωB97X-D3(BJ) relaxation of a complex, its vibrations, and single points in four functionals, in PySCF, 2 runs (39 atoms): 8,207 to 10,485 s each on 32 vCPUs (AMD EPYC)."]}